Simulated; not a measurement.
{"material": "amorphous Si₇₄Al₁₈Y₈ oxide", "family": "silicate, aluminate and oxynitride glasses", "design": {"Al": 18, "Mg": 0, "Sr": 0, "La": 0, "Y": 8, "Sc": 0, "Ta": 0, "Ti": 0, "nitrogen": 0}, "nominal_atomic_percent": {"Si": 25.78, "Al": 6.27, "Y": 2.79, "O": 65.16}, "method": "One small cell of this glass, which a learned potential quenched from the melt. r²SCAN in the DFT code relaxed the atoms without spin, in a cell whose volume the potential had set, and HSE06 was run on the result. A gap lies between a cell's highest filled and lowest empty levels at Γ, so tail and defect states count. The formation energy is from the elements' crystals and O₂ and N₂ molecules, with no correction. The quench is many orders of magnitude faster than any real melt's, and the glass has no hydrogen or pores, so a deposited film may be denser or lighter. This composition may crystallise or unmix when it is really melted.", "check_against_measurements": "None of these values has been checked against measurements.", "atoms_in_the_cell": {"Al": 4, "O": 51, "Si": 21, "Y": 2}, "shows_crystalline_order": false, "formation_energy_ev_per_atom": -2.969, "r2scan_gap_ev": 4.431, "hse06_gap_ev": 5.534, "relaxation": {"converged": true, "steps": 6, "energy_change_ev": -0.084, "largest_force_left_ev_per_angstrom": 0.06}, "structure_from_the_learned_potential": {"cubic_cell_side_angstrom": 10.459, "positions_angstrom": {"Al": [[8.493, 6.097, 6.926], [2.487, 1.825, 7.233], [4.907, 2.062, 5.379], [0.359, 7.145, 1.729]], "O": [[4.636, 7.063, 5.988], [3.032, 5.938, 4.27], [4.447, 5.709, 8.24], [2.291, 6.084, 6.797], [6.793, 5.821, 6.865], [2.253, 6.907, 9.306], [4.488, 1.872, 7.194], [6.211, 3.935, 1.035], [0.188, 9.107, 6.613], [4.143, 0.885, 4.379], [8.245, 10.109, 5.793], [8.491, 0.366, 2.389], [7.958, 8.267, 3.126], [8.073, 2.259, 0.642], [2.324, 1.846, 8.955], [5.357, 0.329, 9.407], [10.07, 6.668, 3.239], [10.168, 2.404, 2.408], [7.335, 6.763, 0.291], [8.325, 9.409, 10.002], [4.027, 3.536, 4.967], [8.254, 4.524, 9.855], [7.497, 5.799, 3.63], [1.423, 3.169, 0.686], [2.163, 1.341, 2.526], [10.011, 8.847, 1.533], [4.33, 4.469, 2.516], [10.033, 9.412, 4.102], [2.093, 0.48, 6.232], [0.576, 8.966, 9.62], [4.812, 7.671, 1.315], [4.702, 1.803, 2.023], [2.516, 9.037, 7.865], [9.98, 6.317, 0.462], [9.109, 2.09, 6.244], [2.052, 7.572, 1.784], [1.878, 3.813, 3.26], [8.845, 7.435, 5.5], [2.366, 8.314, 5.354], [3.126, 9.09, 10.406], [10.156, 0.687, 0.379], [1.179, 2.956, 6.647], [6.645, 1.872, 5.194], [6.279, 2.831, 9.136], [3.678, 9.72, 2.393], [3.888, 3.391, 0.078], [7.029, 1.01, 7.56], [9.516, 4.739, 6.412], [8.939, 6.647, 8.494], [5.869, 7.937, 8.172], [2.199, 4.414, 8.883]], "Si": [[10.129, 3.293, 6.437], [9.224, 1.496, 1.441], [2.818, 5.771, 8.307], [1.308, 2.685, 2.231], [3.67, 0.784, 2.873], [9.433, 9.059, 5.586], [9.081, 9.398, 2.8], [5.497, 6.639, 7.329], [2.421, 3.147, 9.869], [2.097, 8.513, 9.311], [3.369, 8.443, 1.443], [7.245, 3.37, 10.297], [8.667, 6.133, 10.0], [7.728, 1.173, 6.135], [5.697, 1.476, 8.37], [1.809, 9.394, 6.454], [3.291, 4.403, 3.845], [4.732, 3.283, 1.419], [8.62, 6.89, 3.853], [3.081, 6.872, 5.596], [9.826, 9.591, 10.449]], "Y": [[6.15, 6.105, 1.981], [6.225, 8.871, 9.971]]}}, "structure_relaxed_by_dft": {"cubic_cell_side_angstrom": 10.459, "positions_angstrom": {"Al": [[8.485, 6.093, 6.947], [2.505, 1.789, 7.235], [4.927, 2.065, 5.356], [0.367, 7.14, 1.745]], "O": [[4.64, 7.039, 5.99], [3.03, 5.94, 4.253], [4.443, 5.704, 8.231], [2.295, 6.086, 6.794], [6.798, 5.788, 6.854], [2.256, 6.892, 9.323], [4.486, 1.869, 7.173], [6.205, 3.936, 1.028], [0.201, 9.086, 6.619], [4.135, 0.878, 4.384], [8.25, 10.107, 5.828], [8.518, 0.39, 2.387], [7.966, 8.31, 3.13], [8.068, 2.247, 0.617], [2.312, 1.838, 8.952], [5.317, 0.355, 9.413], [10.058, 6.681, 3.254], [10.167, 2.422, 2.38], [7.346, 6.774, 0.325], [8.332, 9.388, 10.019], [4.024, 3.531, 4.938], [8.254, 4.533, 9.861], [7.459, 5.849, 3.646], [1.424, 3.182, 0.668], [2.162, 1.36, 2.518], [10.033, 8.862, 1.551], [4.309, 4.469, 2.488], [10.041, 9.439, 4.123], [2.083, 0.455, 6.23], [0.572, 8.944, 9.62], [4.809, 7.699, 1.3], [4.695, 1.815, 2.036], [2.528, 9.001, 7.858], [9.991, 6.319, 0.468], [9.119, 2.079, 6.28], [2.062, 7.565, 1.796], [1.865, 3.824, 3.244], [8.831, 7.445, 5.507], [2.386, 8.308, 5.341], [3.12, 9.099, 10.399], [10.159, 0.691, 0.357], [1.189, 2.946, 6.638], [6.662, 1.851, 5.195], [6.269, 2.85, 9.122], [3.671, 9.726, 2.392], [3.89, 3.366, 0.06], [7.034, 1.009, 7.594], [9.524, 4.719, 6.466], [8.923, 6.655, 8.509], [5.884, 7.907, 8.179], [2.19, 4.402, 8.861]], "Si": [[10.136, 3.281, 6.468], [9.232, 1.502, 1.414], [2.822, 5.77, 8.305], [1.306, 2.694, 2.208], [3.66, 0.796, 2.877], [9.445, 9.059, 5.593], [9.104, 9.42, 2.807], [5.502, 6.616, 7.328], [2.423, 3.149, 9.852], [2.096, 8.497, 9.311], [3.361, 8.456, 1.43], [7.24, 3.38, 10.286], [8.67, 6.146, 10.02], [7.73, 1.166, 6.164], [5.689, 1.484, 8.38], [1.823, 9.366, 6.452], [3.28, 4.404, 3.827], [4.731, 3.282, 1.404], [8.595, 6.923, 3.845], [3.09, 6.861, 5.594], [9.827, 9.59, 10.452]], "Y": [[6.131, 6.118, 1.976], [6.205, 8.877, 9.954]]}}, "run_times": ["a learned potential's quench at 7 K/ps in LAMMPS, 4 melts to a run, 4 runs (399 atoms): 3,601 to 5,093 s each on 4 vCPUs (AMD EPYC).", "a learned potential's quench of 6 small cells in LAMMPS (80 atoms): 253 s on 4 vCPUs (AMD EPYC).", "r²SCAN relaxation, 6 runs (78 to 80 atoms): 27 to 56 s each on 16 vCPUs (AMD EPYC, Intel Xeon).", "r²SCAN single point, 6 runs (78 to 80 atoms): 6 to 12 s each on 16 vCPUs (AMD EPYC, Intel Xeon).", "HSE06 single point, 6 runs (78 to 80 atoms): 12 to 24 s each on 16 vCPUs (AMD EPYC, Intel Xeon)."]}